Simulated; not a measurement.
{"formula": "FeAt2", "space_group": "Ibam", "property": "magnetic ground state among collinear orders", "method": {"name": "r²SCAN+rVV10", "program": "dft", "known_error": "On insulators without a U in our tests, it told rightly whether a magnet has a net moment or is an antiferromagnet in 124 of 135, missed measured ordered moments by 0.4 μB on average, and gave an order to 9 of 22 that really have none."}, "notes": ["The moments are spins alone, and a site's is that within a sphere whose radius is about 0.4 of its atom's shortest bond.", "The values with spin–orbit coupling rest on a further run, with no atom moved and the spins started along c. All the others leave it out.", "Nearly all the compounds of At from which the hull is built are copies of like elements' compounds, so a missing competing phase is likelier than usual.", "Spin–orbit coupling, left out unless a result names it, is strong in At. In our r²SCAN tests it raised four astatides' formation energies by 0.2 eV per At atom, lowered KAtF₄'s by as much, and narrowed the astatides' gaps by up to 0.9 eV.", "Without a U, the gap in r²SCAN+rVV10 of a compound with moments on an open d shell can be several times too narrow."], "caution": "Some of these results are doubtful; see the notes after them.", "structure": {"cell": {"a": 6.31, "b": 12.537, "c": 5.779}, "sites": [["Fe", "4a", 0, 0, 0.25], ["At", "8j", 0.256, 0.1288, 0]], "relaxed_in": "r²SCAN+rVV10", "starting_structure": "a guess, made by putting other elements into another crystal's structure, with its cell estimated from like compounds, by learned potentials and a fit to DFT's volumes"}, "values": {"magnetic_order": "antiferromagnetic", "kind_of_order_is_decided_in_this_method": true, "net_moment_μB_per_formula_unit": 0.0, "site_moments_μB": {"Fe": [3.41, -3.41], "At": [0.11, -0.11]}, "with_spin_orbit": {"sizes_of_spin_moments_μB": {"Fe": 3.36}}, "without_it_on_the_same_k_points": {"sizes_of_spin_moments_μB": {"Fe": 3.41}}, "list_of_orders": [{"order": "the ground state's order (spins opposed in none of the Fe–Fe pairs at 2.91 Å, all at 6.34 Å and half at 7.02 Å)", "energy_meV_per_magnetic_atom": -17.2}, {"order": "spins opposed in none of the Fe–Fe pairs at 2.91 Å, half at 6.34 Å and 3/4 at 7.02 Å", "energy_meV_per_magnetic_atom": -15.0}, {"order": "spins opposed in none of the Fe–Fe pairs at 2.91 Å, none at 6.34 Å and all at 7.02 Å", "energy_meV_per_magnetic_atom": -13.0}, {"order": "spins opposed in none of the Fe–Fe pairs at 2.91 Å, half at 6.34 Å and 1/4 at 7.02 Å", "energy_meV_per_magnetic_atom": -8.9}, {"order": "parallel spins", "energy_meV_per_magnetic_atom": 0}, {"order": "spins opposed in all of the Fe–Fe pairs at 2.91 Å, none at 6.34 Å and all at 7.02 Å", "energy_meV_per_magnetic_atom": 202}]}, "ground_state": {"method": "r²SCAN+rVV10", "program": "dft", "energy_above_hull_meV_per_atom": 0}, "notes_on_the_results": {"notes": ["By their coarse meshes of k-points, the list's energies can be several meV off.", "The crystal's relaxation moved far from the starting structure.", "Spins are parallel out to 5.78 Å, and opposed in all of the Fe–Fe pairs at 6.31 Å and in all at 6.94 Å. The spins form alternating (110) layers, 5.6 Å apart.", "This is the lowest state found from 18 collinear starts. The list's distances and energies, per Fe, are from rougher runs with fewer k-points, on the structure relaxed from parallel spins. With the two compared states relaxed and with the full k-points, this state lies 18.0 meV per Fe below parallel spins. The list leaves out further states, from −6.7 up.", "The ground state's band edges weren't searched for again with spin–orbit coupling, so its gap with that may be too wide."]}}